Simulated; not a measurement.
{"formula": "Ba4CeS6", "space_group": "R-3c", "property": "orbital make-up of the electronic states", "method": {"name": "r²SCAN+rVV10, with Löwdin's projections of the states", "program": "our DFT code", "known_error": "In our tests on 61 crystals, our DFT code and VASP agreed within 0.05 eV on a centre and 1 point on a share nine times in ten, but another choice of orbitals often changes a share by 10 to 60% of itself, and typically moves a centre by 0.1 eV, or by 0.3 for an early metal's d and 0.7 for a metal's p."}, "notes": ["Our DFT code projects the states on free atoms' orbitals, made orthogonal by Löwdin's method, and our own script averages over energy, so counts and shares are approximate.", "A shell's centre is the mean energy of the middle 80% of its filled states, over all its element's atoms, and its marks are the means around their 10% and 90% points. Its count includes its share of the bonds, so a formally empty shell has one too.", "Energies are from the valence-band top, and states are counted down to −12 eV, or −17 for Ba 5p, Ce 5d and S 3p. A shell may have gaps between its marks, so its centre is a mean and needn't be a level. Weight in a distant band can pull a mark far out, and the centre too.", "The shares of the highest filled and the lowest empty state are means over any states that are degenerate with them. Those within 0.3 eV can differ, since a flatter band nearby can outweigh that state.", "The rest of the states lies in shells that aren't named, such as most elements' outer s, or in no orbital, as between the atoms. Most metals' empty p shells aren't projected on, so their neighbours' counts and shares take in part of that weight.", "The empty d shell of Ba is projected on for the shares, and not for the counts.", "The d shells of Ba and Ce are wide enough to take in part of the neighbours' states, so their weight in the filled states can be too high.", "These states are calculated without spin–orbit coupling, which would split Ba 5p and Ce 4f.", "The remaining notes are on the crystal's structure and ground state.", "r²SCAN leaves the 4f electron of trivalent Ce at the Fermi level, which can make an insulator a metal. A partly filled 4f shell has several states in r²SCAN, and a calculation can end in one that is up to 0.1 eV per atom above the lowest.", "The gap in r²SCAN+rVV10 is typically 20 to 30% too narrow, by our tests."], "caution": "The crystal's structure or ground state is in some doubt; see the notes after the results.", "values": {"filled_shells": {"Ba 5p": {"electrons_per_atom": 6.0, "centre_eV": -11.81, "lower_mark_eV": -12.4, "upper_mark_eV": -10.6}, "Ce 5d": {"electrons_per_atom": 2.3, "centre_eV": null, "lower_mark_eV": null, "upper_mark_eV": -1.0}, "Ce 4f": {"electrons_per_atom": 1.0, "centre_eV": -0.56, "lower_mark_eV": -1.4, "upper_mark_eV": -0.1}, "S 3p": {"electrons_per_atom": 5.1, "centre_eV": -1.15, "lower_mark_eV": -2.1, "upper_mark_eV": -0.3}}, "shares_within_0.3_eV_of_the_valence_band_top_percent": {"S 3p": 84, "Ce 4f": 8, "Ba 5d": 5, "Ce 5d": 1, "the rest": 3}, "shares_within_0.3_eV_of_the_conduction_band_bottom_percent": {"Ce 4f": 96, "S 3p": 2, "Ba 5d": 1}, "shares_of_the_highest_filled_state_percent": {"S 3p": 92, "Ba 5d": 4, "Ce 4f": 1, "Ce 5d": 1, "the rest": 2}, "shares_of_the_lowest_empty_state_percent": {"Ce 4f": 99, "Ba 5d": 1}}, "structure": {"cell": {"a": 12.212, "c": 15.17}, "sites": [["Ba", "6a", 0, 0, 0.25], ["Ba", "18e", 0.3726, 0, 0.25], ["Ce", "6b", 0, 0, 0], ["S", "36f", 0.0276, 0.1934, 0.3953]], "relaxed_in": "r²SCAN+rVV10", "starting_structure": "a guess, made by putting other elements into another crystal's structure, and relaxing or resizing it with learned potentials"}, "ground_state": {"method": "r²SCAN+rVV10", "program": "our DFT code", "energy_above_hull_meV_per_atom": 0, "magnetic_order": "none"}, "notes_on_the_results": {"notes": ["Part of Ce 5d lies far down, among the s bands, which pull its lower mark down to −11.2 eV, and can pull its centre too, which comes out at −3.25 eV, so neither is given as a value.", "The highest energy at which Ba 5p holds most of the states is −11.64 eV, and the next band begins 0.30 eV above that.", "The remaining notes are on the crystal's structure and ground state.", "Its Ce comes out tetravalent, with no moment, which is doubtful in a compound without N, O, F or Cl: in our tests Ce was trivalent in all 30 such compounds that had a gap and a measured structure, though most of their formulas ask for that. So the real crystal, if it exists, may have moments on Ce, and then a narrower gap or none, whatever the method's usual error."]}, "run_times": {"this_property": ["Our DFT code, r²SCAN+rVV10 single point with density of states, 2 runs (22 atoms, 3×3×3 k-mesh, 7×7×7 k-mesh for the density of states): 28 to 34 s each on 16 vCPUs (AMD EPYC).", "Of these, the runs added for the analysis of the shells (methods run: r²SCAN+rVV10) used 9.1 vCPU-minutes.", "Of these, the runs added for the analysis of the band edges (methods run: r²SCAN+rVV10) used 7.5 vCPU-minutes.", "A calculation may also rest on runs that weren't added for it."]}}